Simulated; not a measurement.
{"formula": "La2CoCuGe4", "space_group": "Amm2", "property": "magnetic ground state among collinear orders", "method": {"name": "r²SCAN", "program": "dft", "known_error": "On metals of V to Ni other than oxides and halides in our tests, it told rightly whether a magnet has a net moment or is an antiferromagnet in 82 of 96, made strong magnets' net moments 14% too large on average, and gave moments to 13 of 22 that have no magnetic order. Its competing phases and elements may have used any of our builds. Put on one zero, their energies agreed within 0.13 meV per atom in nine of ten, but about one magnetic run in fifty ended in another state."}, "notes": ["The moments are spins alone, and a site's is that within a sphere whose radius is about 0.4 of its atom's shortest bond.", "Plain r²SCAN's moments in the antiferromagnetic metals that we tested were about right where the measured ones are large, but 1 to 2 μB too high where those are about 2 μB or less. Plain r²SCAN also gives moments, small or large, to many metals that have no magnetic order."], "caution": "Some of these results are doubtful; see the notes after them.", "structure": {"cell": {"a": 4.254, "b": 4.356, "c": 17.011}, "sites": [["La", "2a", 0, 0, 0], ["La", "2b", 0.5, 0, 0.217], ["Co", "2a", 0, 0, 0.7941], ["Cu", "2b", 0.5, 0, 0.433], ["Ge", "2a", 0, 0, 0.3576], ["Ge", "2a", 0, 0, 0.6564], ["Ge", "2b", 0.5, 0, 0.5725], ["Ge", "2b", 0.5, 0, 0.8582]], "relaxed_in": "r²SCAN", "starting_structure": "a guess, made by putting other elements into another crystal's structure, and relaxing or resizing it with learned potentials"}, "values": {"magnetic_order": "antiferromagnetic", "kind_of_order_is_decided_in_this_method": true, "net_moment_μB_per_formula_unit": 0.0, "site_moments_μB": {"Co": [0.9, -0.9]}, "list_of_orders": [{"order": "the ground state's order (spins opposed in all of the Co–Co pairs at 4.26 Å)", "energy_meV_per_magnetic_atom": -8.0}, {"order": "no moments", "energy_meV_per_magnetic_atom": 0}]}, "ground_state": {"method": "r²SCAN", "program": "dft", "energy_above_hull_meV_per_atom": 0}, "notes_on_the_results": {"notes": ["By their coarse meshes of k-points, the list's energies can be several meV off.", "Spins are opposed in all of the Co–Co pairs at 4.25 Å and in all at 4.36 Å. The spins form alternating (111) layers, 3.0 Å apart. Only some starts reach its moments, and DFT often gives such a metal moments that the real one lacks, so this one's may not be real.", "This is the lowest state found from nine collinear starts. The list's distances and energies, per Co, are from rougher runs with fewer k-points, on the structure relaxed from parallel spins. With the two compared states relaxed and with the full k-points, this state lies 13.7 meV per Co below the state without moments."]}}